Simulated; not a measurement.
{"material": "Pm-3m YAg(100) on I4₁/amd In₂S₃(001)", "family": "metals on semiconductors and insulators", "design": {"substrate": "In2S3", "film": "YAg", "fit": 1}, "method": "One abrupt interface between two stoichiometric slabs in vacuum, at 0 K, with the film strained to the substrate. Indices are on the axes of each space group's standard setting. Each crystal was relaxed beforehand in r²SCAN+rVV10 in VASP. The learned potential PET-MAD ranked its faces and endings, and with D3 chose the arrangement, and but for magnetic metals and some other magnets set the film's thinning and inner displacements and each slab's far face, which DFT holds as they are. r²SCAN+rVV10 in our DFT code (PAW, 480 eV, dipole correction) relaxed up to 6 Å on each side of the interface, and the same atoms of each slab alone, for up to three pairs of endings. The values are those of the pair with the highest work of separation less the cost of its two cuts, which is the potential's less what the bare slabs gain in DFT. Band edges are those of the unstrained bulk crystals in HSE06, plus any spin–orbit shift from r²SCAN in VASP, lined up by the atoms' potentials in each slab's middle, and followed to the interface along any field there.", "check_against_measurements": {"summary": "The barriers were compared with published measurements on 249 pairs, whatever face was measured and with a pair's two barriers related by its measured gap, and were 0.45 eV off for electrons and 0.53 for holes (root mean square), with the largest misses on wide gaps. Their differences between two substrates under one metal beat predicting none, though for electrons only narrowly without the gaps of over 5 eV, but those between two metals on one substrate didn't: they were 0.44 eV off against 0.38, though 70% of those measured at 0.2 eV or more had the right sign. The works were compared with those of 62 pairs, mostly from liquid drops on ceramics or glass and then raised by 28% (the median by which the solid metals' calculated surface energies exceed their liquids' measured surface tensions), and were 0.76 J/m² too high on average, most of all on nitrides, SiC and diamond, and their differences were worse than predicting none (1.04 against 0.54 J/m²). The dipole is unchecked. Where two metals' barriers were calculated to differ by 0.65 eV or more, the measured difference was typically a third of that, so a ranking of metals is the calculation's, and may not hold in real contacts. The 25 electron barriers that were calculated at 0.6 eV or less, with 1.5 eV or more for holes, were 0.5 eV too low on average. About a fifth of the library was added after this comparison: most of its magnets, ordered alloys and semimetals, every crystal of over 24 atoms, and those with Pr, Nd or a noble gas. Eleven electron barriers with those metals, seven of them Cr's, were then 0.77 eV off, or 0.43 without Cr on BN, which was 2.2 eV too low. Three more were stopped unfinished.", "properties": {"electron barrier": {"bar": "missed, with an error in a change of substrate of 0.63 eV, against a bar of 0.40 and 1.31 for predicting no change", "least_change_taken_as_resolved": "0.65 eV"}, "hole barrier": {"bar": "missed, with an error in a change of substrate of 0.80 eV, against a bar of 0.40 and 1.71 for predicting no change", "least_change_taken_as_resolved": "0.8 eV"}}, "failed": {"a barrier's change between two metals on one substrate": "an error of 0.44 eV, against a bar of 0.40 and 0.38 for predicting no change", "work of separation": "an error in a change of 1.04 J/m², against a bar of 0.45 and 0.54 for predicting no change"}}, "known_limit": "Against measurements of liquid metals on crystals with a gap, this method's works of separation did worse than predicting no change. They are those of ideal, clean faces, and can be many times the measured ones, above all on diamond, SiC and nitrides. Our DFT code often warns that a k-mesh, which is shifted off Γ, lacks the crystal's symmetry. For 107 bulk crystals with that warning, the HSE06 gaps were within 0.1 eV of VASP's. Its effect on the slabs is untested.", "warnings": ["Only those faces of In₂S₃ that have small cells were tried, so it may have one of lower energy.", "Nothing tests how far the two crystals would react in time, or whether this interface could be grown. Other faces, endings or oxygen contents can give very different values."], "caution": "Some of these results are doubtful; see the notes after them.", "substrate": {"formula": "In2S3", "space_group": "I4_1/amd", "lattice_lengths_A": [7.643, 7.643, 32.488], "face": "(001)", "cells_in_the_ending": 1, "outer_planes_before_relaxing": "In₂S₄, In at 1.3 Å, In₂S₄ at 2.8 Å", "on_the_relaxed_bare_face": "each element's outermost atom lies at a depth of 0.0 Å for S and 0.6 Å for In", "hse06_gap_eV": 1.93, "r2scan_rvv10_gap_without_spin_orbit_coupling_eV": 1.45, "spin_orbit_coupling_included": true, "bare_ionisation_energy_eV": 6.74, "bare_electron_affinity_eV": 4.81}, "film": {"formula": "YAg", "space_group": "Pm-3m", "lattice_lengths_A": [3.61, 3.61, 3.61], "face": "(100)", "cells_in_the_ending": 1, "outer_planes_before_relaxing": "Y, Ag at 1.8 Å", "on_the_relaxed_bare_face": "each element's outermost atom lies at a depth of 0.0 Å for Y and 1.7 Å for Ag", "note": "The lattice lengths are the unstrained crystal's, and the bare levels the strained film's.", "bare_work_function_eV": 3.37}, "fit": "9 cells of YAg(100) on 2 of In₂S₃(001), with [001] along [1-10], in 116.8 Å² and 192 atoms; the film is strained by −0.2% and −0.2% in the plane and +0.3% along its normal", "values": {"electron_barrier_eV": -0.17, "hole_barrier_eV": 2.1, "work_of_separation_J_per_m2": 3.08, "shortest_distance_across_A": 2.64, "interface_dipole_eV": -1.27}, "standard_errors": {"electron_barrier_eV": 0.2, "hole_barrier_eV": 0.2, "interface_dipole_eV": 0.2}, "definitions": {"electron_barrier_eV": "The substrate's conduction edge less the Fermi level.", "hole_barrier_eV": "The Fermi level less the substrate's valence edge.", "work_of_separation_J_per_m2": "The energy to part the interface into two relaxed slabs, with the film still strained.", "shortest_distance_across_A": "The shortest distance between an atom of the substrate and one of the film.", "interface_dipole_eV": "How far joining raises the film's levels against the substrate's, from where a common vacuum level puts them.", "standard_errors": "Rough allowances for tied endings, a field in a slab, charge in r²SCAN's bands or a semimetal's gap on the k-mesh. They aren't statistical, and leave out the method's own error."}, "search": ["the learned potential PET-MAD, with D3's dispersion, relaxed 32 placings of 2 pairs of endings, and has a work of separation of 3.23 J/m² for this one", "In₂S₃ ends, before relaxing and in one cell of its face, in In₂S₄, In at 1.3 Å, In₂S₄ at 2.8 Å", "YAg ends, before relaxing and in one cell of its face, in Y, Ag at 1.8 Å"], "other_endings": [], "bonding": "shortest distance across 2.64 Å (Y–S, the film's atom first); contacts within 1.17 times their covalent radii and 0.7 Å of both atoms' shortest: Y–S 22.3 per nm² at 2.64–2.75 Å, Ag–S 3.4 per nm² at 2.68–2.76 Å, Y–In 2.6 per nm² at 3.18–3.22 Å", "structure": {"cell_A": [[7.643, 7.643, 0.0], [-7.643, 7.643, 0.0], [0.0, 0.0, 50.4]], "symbols": "S S In In S S In S S In In S S In S S In In S S S S In In S S In S S In In S S In S S In In S S S S In In S S In S S In In S S In S S In In S S S S In In S S In S S In In S S In S S In In S S S S In In S S In S S In In S S In S S In In S S S S In In S S In S S In In S S In S S In In S S Ag Y Ag Y Ag Y Ag Y Ag Y Ag Y Ag Y Ag Y Ag Y Ag Y Ag Y Ag Y Ag Y Ag Y Ag Y Ag Y Ag Y Ag Y Ag Y Ag Y Ag Y Ag Y Ag Y Ag Y Ag Y Ag Y Ag Y Ag Y Ag Y Ag Y Ag Y Ag Y Ag Y Ag Y Ag Y Ag Y", "substrate_atoms": 120, "positions_from_the_learned_potential_A": [[2.12, 3.82, 6.59], [-2.12, 11.46, 6.59], [3.82, 5.73, 7.15], [-3.83, 9.55, 7.15], [-2.07, 7.64, 7.03], [-5.58, 7.64, 7.03], [-0.0, 3.82, 7.92], [3.82, 5.84, 9.68], [-3.82, 9.45, 9.68], [-1.83, 7.64, 9.56], [-5.81, 7.64, 9.56], [0.0, 9.54, 9.57], [-0.0, 13.39, 9.57], [3.82, 3.82, 11.06], [-1.84, 7.64, 12.12], [-5.8, 7.64, 12.12], [0.0, 1.76, 12.26], [-0.0, 5.88, 12.26], [1.74, 3.82, 12.4], [-1.74, 11.46, 12.4], [-0.0, 9.72, 14.88], [-0.0, 13.21, 14.88], [2.06, 3.82, 15.02], [-2.06, 11.46, 15.02], [3.82, 5.66, 15.15], [-3.82, 9.62, 15.15], [0.0, 0.0, 16.22], [1.96, 3.82, 17.67], [-1.96, 11.46, 17.67], [3.82, 5.73, 17.7], [-3.82, 9.55, 17.7], [5.68, 7.64, 17.73], [1.96, 7.64, 17.73], [-0.0, 3.82, 19.18], [3.82, 5.8, 20.25], [-3.82, 9.48, 20.25], [-2.06, 7.64, 20.38], [-5.58, 7.64, 20.38], [0.0, 1.74, 20.52], [0.0, 5.9, 20.52], [5.9, 7.64, 23.0], [1.74, 7.64, 23.0], [-0.0, 9.7, 23.14], [-0.0, 13.23, 23.14], [1.84, 3.82, 23.27], [-1.84, 11.46, 23.27], [-3.82, 7.75, 24.37], [0.08, 1.95, 25.85], [0.07, 5.68, 25.96], [1.89, 3.78, 25.74], [-1.89, 11.43, 25.74], [3.82, 5.56, 26.21], [-3.82, 9.6, 26.18], [-6.74, 7.73, 27.54], [1.33, 3.5, 30.05], [-1.29, 11.13, 30.08], [3.91, 6.34, 28.78], [-3.82, 8.4, 28.79], [-1.3, 6.05, 30.54], [1.33, 13.7, 30.54], [2.12, 11.47, 6.59], [-2.12, 3.82, 6.59], [-3.82, 5.73, 7.15], [3.82, 9.55, 7.15], [5.58, 7.64, 7.03], [2.06, 7.64, 7.03], [-0.0, 11.46, 7.92], [-3.82, 5.84, 9.68], [3.82, 9.45, 9.68], [5.81, 7.64, 9.56], [1.83, 7.64, 9.56], [0.0, 1.9, 9.57], [-0.0, 5.74, 9.57], [3.82, 11.46, 11.06], [5.8, 7.64, 12.12], [1.84, 7.64, 12.12], [-0.0, 9.41, 12.26], [-0.0, 13.52, 12.26], [1.74, 11.46, 12.4], [-1.74, 3.82, 12.4], [-0.0, 2.08, 14.88], [-0.0, 5.56, 14.88], [2.06, 11.46, 15.02], [-2.06, 3.82, 15.02], [-3.82, 5.66, 15.15], [3.82, 9.62, 15.15], [0.0, 7.64, 16.22], [1.96, 11.46, 17.67], [-1.96, 3.82, 17.67], [-3.82, 5.73, 17.7], [3.82, 9.55, 17.7], [-1.96, 7.64, 17.73], [-5.68, 7.64, 17.73], [-0.0, 11.46, 19.18], [-3.82, 5.8, 20.25], [3.82, 9.48, 20.25], [5.58, 7.64, 20.38], [2.06, 7.64, 20.38], [0.0, 9.38, 20.52], [0.0, 13.54, 20.52], [-1.74, 7.64, 23.0], [-5.9, 7.64, 23.0], [-0.0, 2.06, 23.14], [-0.0, 5.58, 23.14], [1.84, 11.46, 23.27], [-1.84, 3.82, 23.27], [3.82, 7.48, 24.37], [-0.07, 9.61, 25.85], [-0.07, 13.32, 25.96], [1.77, 11.48, 25.76], [-1.77, 3.83, 25.76], [-3.81, 5.61, 25.76], [3.82, 9.63, 25.64], [-0.9, 7.73, 27.53], [2.08, 11.2, 28.29], [-2.06, 3.55, 28.29], [-3.8, 5.48, 28.34], [3.83, 9.26, 28.11], [6.38, 8.44, 30.34], [1.29, 8.45, 30.34], [3.84, 11.09, 43.81], [1.29, 11.08, 42.1], [3.84, 11.09, 40.27], [1.29, 11.09, 38.48], [3.84, 11.09, 36.67], [1.34, 11.08, 34.83], [3.85, 11.02, 32.87], [1.36, 11.07, 30.91], [-1.25, 5.99, 43.81], [-3.8, 5.99, 42.1], [-1.25, 6.0, 40.27], [-3.8, 5.99, 38.48], [-1.26, 5.99, 36.67], [-3.8, 5.99, 34.91], [-1.15, 5.99, 33.22], [-3.8, 6.09, 31.45], [1.29, 8.54, 43.81], [-1.26, 8.54, 42.1], [1.29, 8.54, 40.27], [-1.26, 8.54, 38.48], [1.29, 8.54, 36.67], [-1.29, 8.54, 34.87], [1.19, 8.56, 33.16], [-1.26, 8.63, 31.1], [6.39, 8.54, 43.81], [3.84, 8.54, 42.1], [6.39, 8.54, 40.27], [3.84, 8.54, 38.48], [6.39, 8.54, 36.67], [3.84, 8.52, 34.84], [6.48, 8.56, 33.15], [3.84, 8.42, 31.24], [1.29, 3.45, 43.81], [-1.26, 3.44, 42.1], [1.29, 3.45, 40.27], [-1.26, 3.44, 38.48], [1.29, 3.44, 36.67], [-1.3, 3.44, 34.82], [1.2, 3.43, 33.13], [-1.32, 3.43, 30.9], [3.84, 5.99, 43.81], [1.29, 5.99, 42.1], [3.84, 6.0, 40.27], [1.29, 5.99, 38.48], [3.84, 5.99, 36.67], [1.33, 5.99, 34.89], [3.84, 5.93, 33.0], [1.28, 5.93, 31.2], [1.29, 13.64, 43.81], [-1.26, 13.63, 42.1], [1.29, 13.64, 40.27], [-1.26, 13.63, 38.48], [1.29, 13.63, 36.67], [-1.3, 13.63, 34.89], [1.18, 13.64, 33.23], [-1.24, 13.57, 31.21], [-3.8, 8.54, 43.81], [-6.35, 8.54, 42.1], [-3.8, 8.54, 40.27], [-6.35, 8.54, 38.48], [-3.8, 8.54, 36.67], [-6.32, 8.54, 34.86], [-3.81, 8.68, 32.98], [-6.35, 8.64, 31.08], [-1.25, 11.09, 43.81], [-3.8, 11.08, 42.1], [-1.25, 11.09, 40.27], [-3.8, 11.09, 38.48], [-1.26, 11.09, 36.67], [-3.8, 11.09, 34.8], [-1.16, 11.07, 33.14], [-3.8, 11.12, 31.0]], "relaxed_positions_A": [[2.12, 3.82, 6.59], [-2.12, 11.46, 6.59], [3.82, 5.73, 7.15], [-3.83, 9.55, 7.15], [-2.07, 7.64, 7.03], [-5.58, 7.64, 7.03], [-0.0, 3.82, 7.92], [3.82, 5.84, 9.68], [-3.82, 9.45, 9.68], [-1.83, 7.64, 9.56], [-5.81, 7.64, 9.56], [0.0, 9.54, 9.57], [-0.0, 13.39, 9.57], [3.82, 3.82, 11.06], [-1.84, 7.64, 12.12], [-5.8, 7.64, 12.12], [0.0, 1.76, 12.26], [0.0, 5.88, 12.26], [1.74, 3.82, 12.4], [-1.74, 11.46, 12.4], [0.0, 9.72, 14.88], [0.0, 13.21, 14.88], [2.06, 3.82, 15.02], [-2.06, 11.46, 15.02], [3.82, 5.66, 15.15], [-3.82, 9.62, 15.15], [0.0, 0.0, 16.22], [1.96, 3.82, 17.67], [-1.96, 11.46, 17.67], [3.82, 5.73, 17.7], [-3.82, 9.55, 17.7], [5.68, 7.64, 17.73], [1.96, 7.64, 17.73], [0.0, 3.82, 19.18], [3.82, 5.8, 20.25], [-3.82, 9.48, 20.25], [-2.06, 7.64, 20.38], [-5.58, 7.64, 20.38], [0.0, 1.74, 20.52], [0.0, 5.9, 20.52], [5.9, 7.64, 23.0], [1.74, 7.64, 23.0], [0.0, 9.7, 23.14], [0.0, 13.23, 23.14], [1.84, 3.82, 23.27], [-1.84, 11.46, 23.27], [-3.82, 7.74, 24.41], [0.08, 1.94, 25.84], [0.05, 5.68, 25.93], [1.89, 3.78, 25.76], [-1.89, 11.43, 25.76], [3.82, 5.54, 26.26], [-3.82, 9.6, 26.2], [-6.77, 7.66, 27.54], [1.3, 3.49, 30.06], [-1.26, 11.13, 30.08], [3.88, 6.3, 28.86], [-3.81, 8.43, 28.78], [-1.31, 6.09, 30.53], [1.34, 13.73, 30.54], [2.12, 11.47, 6.59], [-2.12, 3.82, 6.59], [-3.82, 5.73, 7.15], [3.82, 9.55, 7.15], [5.58, 7.64, 7.03], [2.06, 7.64, 7.03], [-0.0, 11.46, 7.92], [-3.82, 5.84, 9.68], [3.82, 9.45, 9.68], [5.81, 7.64, 9.56], [1.83, 7.64, 9.56], [0.0, 1.9, 9.57], [-0.0, 5.74, 9.57], [3.82, 11.46, 11.06], [5.8, 7.64, 12.12], [1.84, 7.64, 12.12], [0.0, 9.41, 12.26], [0.0, 13.52, 12.26], [1.74, 11.46, 12.4], [-1.74, 3.82, 12.4], [0.0, 2.08, 14.88], [0.0, 5.56, 14.88], [2.06, 11.46, 15.02], [-2.06, 3.82, 15.02], [-3.82, 5.66, 15.15], [3.82, 9.62, 15.15], [0.0, 7.64, 16.22], [1.96, 11.46, 17.67], [-1.96, 3.82, 17.67], [-3.82, 5.73, 17.7], [3.82, 9.55, 17.7], [-1.96, 7.64, 17.73], [-5.68, 7.64, 17.73], [0.0, 11.46, 19.18], [-3.82, 5.8, 20.25], [3.82, 9.48, 20.25], [5.58, 7.64, 20.38], [2.06, 7.64, 20.38], [0.0, 9.38, 20.52], [0.0, 13.54, 20.52], [-1.74, 7.64, 23.0], [-5.9, 7.64, 23.0], [0.0, 2.06, 23.14], [0.0, 5.58, 23.14], [1.84, 11.46, 23.27], [-1.84, 3.82, 23.27], [3.82, 7.43, 24.42], [-0.08, 9.58, 25.84], [-0.05, 13.32, 25.93], [1.79, 11.44, 25.76], [-1.78, 3.8, 25.76], [-3.82, 5.58, 25.75], [3.82, 9.6, 25.67], [-0.89, 7.66, 27.52], [2.07, 11.21, 28.28], [-2.05, 3.57, 28.28], [-3.81, 5.47, 28.34], [3.83, 9.27, 28.17], [6.38, 8.48, 30.41], [1.3, 8.48, 30.39], [3.84, 11.12, 43.86], [1.29, 11.11, 42.15], [3.84, 11.12, 40.32], [1.29, 11.11, 38.53], [3.84, 11.11, 36.72], [1.33, 11.11, 34.85], [3.84, 11.06, 32.9], [1.35, 11.1, 30.93], [-1.25, 6.02, 43.86], [-3.8, 6.02, 42.15], [-1.25, 6.02, 40.32], [-3.8, 6.02, 38.53], [-1.26, 6.02, 36.72], [-3.8, 6.02, 34.9], [-1.13, 5.99, 33.2], [-3.8, 6.13, 31.45], [1.29, 8.57, 43.86], [-1.25, 8.56, 42.15], [1.29, 8.57, 40.32], [-1.26, 8.57, 38.53], [1.29, 8.57, 36.72], [-1.3, 8.56, 34.87], [1.19, 8.62, 33.15], [-1.27, 8.66, 31.09], [6.39, 8.57, 43.86], [3.84, 8.56, 42.15], [6.39, 8.57, 40.32], [3.84, 8.57, 38.53], [6.39, 8.57, 36.72], [3.84, 8.56, 34.85], [6.49, 8.62, 33.15], [3.84, 8.42, 31.28], [1.29, 3.47, 43.86], [-1.25, 3.47, 42.15], [1.29, 3.47, 40.32], [-1.26, 3.47, 38.53], [1.29, 3.47, 36.72], [-1.3, 3.47, 34.85], [1.25, 3.45, 33.16], [-1.31, 3.46, 30.93], [3.84, 6.02, 43.86], [1.29, 6.02, 42.15], [3.84, 6.02, 40.32], [1.29, 6.02, 38.53], [3.84, 6.02, 36.72], [1.34, 6.03, 34.88], [3.84, 5.91, 33.05], [1.29, 5.94, 31.12], [1.29, 13.66, 43.86], [-1.25, 13.66, 42.15], [1.29, 13.66, 40.32], [-1.26, 13.66, 38.53], [1.29, 13.66, 36.72], [-1.3, 13.67, 34.88], [1.17, 13.63, 33.2], [-1.25, 13.59, 31.12], [-3.8, 8.57, 43.86], [-6.35, 8.56, 42.15], [-3.8, 8.57, 40.32], [-6.35, 8.57, 38.53], [-3.8, 8.57, 36.72], [-6.31, 8.56, 34.87], [-3.81, 8.74, 33.04], [-6.34, 8.66, 31.08], [-1.25, 11.12, 43.86], [-3.8, 11.11, 42.15], [-1.25, 11.12, 40.32], [-3.8, 11.11, 38.53], [-1.26, 11.11, 36.72], [-3.8, 11.12, 34.85], [-1.21, 11.1, 33.16], [-3.8, 11.16, 30.97]], "largest_force_eV_per_A": 0.02}, "notes_on_the_results": {"warnings": ["The Fermi level has reached r²SCAN's own conduction band, whose carriers hold it back, so the barriers are less sure. The edges are read just behind the relaxed atoms.", "A negative barrier's size isn't reliable, since the edges were corrected after the charge had settled, and the k-mesh misses the band's extremum. It means that there is little or no barrier, and that the other is about the gap.", "The joined cell has rearranged, moving an atom of S in In₂S₃ by 2.6 Å, and another search could end elsewhere.", "The crystals have begun to react or mix, and the values include that. These atoms have lost at least half of their shortest bonds to their own crystal, and are bonded to the other: 4 In of In₂S₃ (from S to Y) and 6 S of In₂S₃ (from In to Y)."]}, "run_times": ["structure search with the learned potential PET-MAD and D3 (192 atoms): 550 s on 16 vCPUs (AMD EPYC).", "r²SCAN+rVV10 potentials and edges of a bulk crystal in our DFT code (40 atoms): 16 s on 16 vCPUs (AMD EPYC).", "HSE06 band edges of a bulk crystal in our DFT code (40 atoms): 16 s on 60 vCPUs (AMD EPYC).", "r²SCAN+rVV10 relaxation of a slab in our DFT code, 2 runs (120 to 192 atoms): 47 to 610 s each on 16 vCPUs (AMD EPYC, Intel Xeon).", "r²SCAN+rVV10 single point of a slab in our DFT code (192 atoms): 368 s on 60 vCPUs (Intel Xeon).", "r²SCAN+rVV10 single point of a slab in our DFT code (120 atoms): 220 s on 16 vCPUs (AMD EPYC).", "r²SCAN+rVV10 relaxation of a slab in our DFT code (72 atoms): 163 s on 16 vCPUs (Intel Xeon).", "r²SCAN+rVV10 single point of a slab in our DFT code (72 atoms): 593 s on 16 vCPUs (Intel Xeon)."]}